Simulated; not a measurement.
{"material": "amorphous Si₅₆Al₄₄ oxynitride with 39% N", "family": "silicate, aluminate and oxynitride glasses", "design": {"Al": 44, "Mg": 0, "Sr": 0, "La": 0, "Y": 0, "Sc": 0, "Ta": 0, "Ti": 0, "nitrogen": 39}, "nominal_atomic_percent": {"Si": 22.49, "Al": 17.67, "O": 36.5, "N": 23.33}, "method": "One small cell of this glass, which a learned potential quenched from the melt. r²SCAN in the DFT code relaxed the atoms without spin, in a cell whose volume the potential had set, and HSE06 was run on the result. A gap lies between a cell's highest filled and lowest empty levels at Γ, so tail and defect states count. The formation energy is from the elements' crystals and O₂ and N₂ molecules, with no correction. The quench is many orders of magnitude faster than any real melt's, and the glass has no hydrogen or pores, so a deposited film may be denser or lighter. This composition may crystallise, unmix or lose nitrogen when it is really melted.", "check_against_measurements": "None of these values has been checked against measurements.", "atoms_in_the_cell": {"Al": 14, "N": 18, "O": 28, "Si": 17}, "shows_crystalline_order": false, "formation_energy_ev_per_atom": -2.166, "r2scan_gap_ev": 3.74, "hse06_gap_ev": 4.664, "relaxation": {"converged": true, "steps": 14, "energy_change_ev": -0.135, "largest_force_left_ev_per_angstrom": 0.039}, "structure_from_the_learned_potential": {"cubic_cell_side_angstrom": 9.743, "positions_angstrom": {"Al": [[6.001, 5.234, 2.778], [6.828, 2.311, 6.243], [5.631, 8.457, 3.414], [8.824, 5.111, 4.812], [2.672, 9.381, 0.89], [8.055, 3.812, 1.845], [3.859, 5.035, 5.153], [7.963, 7.995, 5.855], [4.99, 1.365, 8.642], [9.448, 1.339, 1.452], [0.156, 4.106, 9.703], [9.548, 2.949, 7.016], [0.281, 8.484, 9.008], [1.267, 6.972, 5.045]], "N": [[8.939, 5.439, 0.908], [2.878, 3.434, 4.926], [0.75, 1.224, 5.225], [3.417, 3.104, 2.05], [5.147, 6.827, 2.783], [9.103, 6.996, 8.49], [1.864, 3.653, 0.228], [2.996, 6.566, 4.418], [7.796, 5.216, 3.284], [7.844, 6.134, 6.207], [4.772, 6.2, 6.321], [6.673, 9.458, 2.15], [2.234, 8.237, 6.162], [6.662, 5.413, 8.585], [3.586, 1.017, 0.009], [6.355, 4.133, 1.362], [4.754, 8.844, 5.026], [8.713, 9.718, 0.04]], "O": [[8.157, 1.921, 7.502], [0.594, 5.733, 6.138], [1.781, 8.291, 9.703], [9.139, 3.436, 5.351], [6.432, 0.379, 9.07], [5.472, 2.999, 8.719], [9.664, 8.307, 5.33], [9.126, 2.728, 2.896], [4.691, 1.596, 4.129], [4.223, 5.033, 0.081], [6.341, 3.963, 6.254], [8.897, 7.778, 2.242], [1.475, 1.08, 1.372], [5.464, 1.26, 6.741], [7.305, 8.323, 4.273], [4.943, 4.293, 3.88], [1.483, 2.788, 7.242], [3.152, 8.498, 2.338], [3.089, 1.014, 6.192], [8.892, 2.763, 0.513], [9.15, 0.425, 3.078], [7.596, 1.523, 4.878], [6.964, 7.595, 0.27], [2.593, 5.858, 1.903], [7.55, 9.095, 7.081], [9.296, 4.389, 8.029], [0.326, 6.045, 3.721], [0.242, 9.673, 7.592]], "Si": [[2.076, 2.254, 5.843], [9.086, 1.863, 4.323], [8.167, 0.387, 8.133], [8.075, 8.971, 2.982], [0.986, 9.397, 6.085], [7.071, 9.192, 0.541], [5.699, 4.326, 9.584], [3.781, 7.591, 5.679], [3.044, 4.544, 1.077], [3.47, 6.948, 2.764], [4.519, 0.682, 5.496], [9.218, 5.874, 7.289], [2.621, 2.183, 0.794], [8.98, 6.178, 2.477], [3.945, 2.975, 3.645], [7.837, 6.339, 9.478], [6.277, 5.476, 6.866]]}}, "structure_relaxed_by_dft": {"cubic_cell_side_angstrom": 9.743, "positions_angstrom": {"Al": [[6.005, 5.261, 2.761], [6.802, 2.286, 6.327], [5.631, 8.483, 3.378], [8.804, 5.121, 4.81], [2.637, 9.401, 0.928], [8.032, 3.827, 1.848], [3.856, 5.031, 5.115], [7.974, 8.017, 5.846], [4.923, 1.328, 8.709], [9.413, 1.389, 1.496], [0.143, 4.131, 9.717], [9.587, 3.013, 6.984], [0.272, 8.448, 9.117], [1.29, 6.962, 5.041]], "N": [[8.917, 5.431, 0.922], [2.878, 3.434, 4.887], [0.726, 1.235, 5.249], [3.441, 3.107, 2.012], [5.171, 6.852, 2.75], [9.096, 7.01, 8.512], [1.835, 3.683, 0.248], [3.012, 6.57, 4.394], [7.789, 5.247, 3.29], [7.851, 6.147, 6.209], [4.79, 6.182, 6.279], [6.702, 9.455, 2.133], [2.258, 8.2, 6.165], [6.67, 5.391, 8.583], [3.44, 1.04, 9.713], [6.336, 4.128, 1.368], [4.764, 8.849, 5.012], [8.646, 9.736, 9.728]], "O": [[8.247, 1.92, 7.503], [0.619, 5.75, 6.163], [1.742, 8.241, 0.092], [9.149, 3.448, 5.325], [6.072, 0.125, 9.159], [5.568, 2.919, 8.733], [9.685, 8.319, 5.358], [9.081, 2.716, 2.899], [4.678, 1.596, 4.103], [4.227, 4.97, 0.004], [6.375, 3.957, 6.263], [8.95, 7.792, 2.247], [1.425, 1.115, 1.438], [5.409, 1.262, 6.739], [7.318, 8.311, 4.258], [4.949, 4.3, 3.863], [1.52, 2.836, 7.207], [3.204, 8.544, 2.367], [3.042, 0.994, 6.135], [8.879, 2.782, 0.516], [9.137, 0.428, 3.111], [7.573, 1.537, 4.926], [6.994, 7.539, 0.36], [2.651, 5.884, 1.86], [7.603, 9.148, 7.078], [9.3, 4.417, 8.027], [0.324, 6.039, 3.733], [0.341, 9.657, 7.625]], "Si": [[2.072, 2.274, 5.807], [9.053, 1.862, 4.341], [8.459, 0.367, 8.02], [8.08, 8.964, 2.968], [1.058, 9.398, 6.063], [6.995, 9.164, 0.493], [5.709, 4.281, 9.579], [3.813, 7.58, 5.65], [3.063, 4.554, 1.045], [3.5, 6.973, 2.745], [4.501, 0.689, 5.469], [9.231, 5.913, 7.293], [2.551, 2.203, 0.809], [8.98, 6.19, 2.485], [3.961, 2.986, 3.605], [7.825, 6.32, 9.487], [6.288, 5.47, 6.867]]}}, "run_times": ["a learned potential's quench at 7 K/ps in LAMMPS, 4 melts to a run, 4 runs (398 to 401 atoms): 6,037 to 6,148 s each on 4 vCPUs (AMD EPYC).", "a learned potential's quench of 6 small cells in LAMMPS (82 atoms): 255 s on 4 vCPUs (AMD EPYC).", "r²SCAN relaxation, 6 runs (77 to 82 atoms): 12 to 40 s each on 16 vCPUs (AMD EPYC, Intel Xeon).", "r²SCAN single point, 6 runs (77 to 82 atoms): 5 to 12 s each on 16 vCPUs (AMD EPYC, Intel Xeon).", "HSE06 single point, 6 runs (77 to 82 atoms): 11 to 30 s each on 16 vCPUs (AMD EPYC, Intel Xeon)."]}